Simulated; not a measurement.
{"property": "segregation of a dopant, solute or vacancy to a planar fault", "host": "RuAl", "host_structure": "B2", "fault": "antiphase boundary on (1 1 2), with a shift of 1/2[1 1 -1]", "guest": "Co on a site of Al", "series": ["Guests on sites of Al at the antiphase boundary on (1 1 2), with a shift of 1/2[1 1 -1] in B2 RuAl"], "definition": "A segregation energy is that of the cell with the guest at a site, less that with it at the reference, 11.6 Å from the fault's middle. A negative one means that the fault binds the guest. As the clean fault relaxed, its two sides moved 0.5 Å sideways from the ideal structure's.", "method": "r²SCAN, with plane waves and PAW, in a fixed periodic cell of 160 sites, in which the faults lie 24 Å apart and the guest 8.4 Å from its images. The learned potential PET-MAD, which knows no charge, relaxed 15 starts, with the guest or its neighbours pushed off each site. r²SCAN relaxed every atom, from each ideal site and from a form off it, keeping each start's symmetry. The plane waves faded out smoothly about a cutoff of 510 eV, with Gaussian smearing of 0.2 eV, and energies are taken to zero width. It was relaxed on 3×3×1 k-points, and its energy is on 9×7×2. The DFT code's search for lower electronic states ran on each final structure, on the coarser mesh, and included magnetic ones. PBEsol and RPBE repeated the main sites as single points on r²SCAN's structures, at 390 and 390 eV. The structures were scaled by 0.998 for PBEsol and 1.013 for RPBE, which brings the pure host to that functional's own volume. There is no spin–orbit coupling, and no vibration or temperature. Neighbours are listed out to 3.15 Å, or to 1.22 times the nearest one's distance if that is more.", "known_errors": "These segregation energies haven't been checked against measurements. Wider or longer cells, or denser k-meshes, moved the energies of ten substitutional solutes in nonmagnetic elemental metals by 0.005 eV (5%) on average, and at most by 0.02. Larger cells weren't tried in compounds. A search with three times the starts and no symmetry changed one of 13 cases drawn at random, none of them an interstitial, by over 0.01 eV. That was Ni in TiN, by 0.06, which can leave its site in several directions. A metal's expansion is an estimate, corrected by the finer mesh's stress and a guessed stiffness, and can differ by 0.05 Å from its relaxed structure's.", "doubts": ["Some of these results are doubtful; see the notes after them."], "segregation_energy_on_the_site_nearest_the_fault's_middle_eV": {"r2SCAN": -0.515, "PBEsol": -0.794, "RPBE": -0.678}, "agreement": "The methods agree on the sign. They span 0.279, or 42% of their mean size.", "sites": [{"height_ang": -0.69, "segregation_energy_eV": {"r2SCAN": -0.515, "PBEsol": -0.794, "RPBE": -0.678}, "r2SCAN": {"without_the_guest": {"neighbours_ang": "1 Ru at 2.486, 2 Ru at 2.511, 1 Ru at 2.580, 1 Ru at 2.591, 2 Al at 2.611, 1 Ru at 2.814, 3 Al at 2.938, 1 Al at 2.968", "bader_charge_e": 1.97}, "neighbours_ang": "2 Al at 2.500, 1 Ru at 2.530, 1 Ru at 2.538, 2 Ru at 2.543, 1 Ru at 2.562, 1 Al at 2.758, 1 Ru at 2.864, 2 Al at 3.037, 1 Al at 3.052, 2 Ru at 3.147", "move_off_the_site_ang": 0.18, "bader_charge_e": -0.2, "moment_muB": 1.87, "segregation_on_the_coarser_mesh_eV": -0.524}}, {"height_ang": -1.89, "segregation_energy_eV": {"r2SCAN": -0.047, "PBEsol": -0.155, "RPBE": -0.126}, "r2SCAN": {"without_the_guest": {"neighbours_ang": "2 Ru at 2.516, 1 Ru at 2.557, 1 Ru at 2.589, 1 Ru at 2.594, 2 Ru at 2.650, 1 Al at 2.876, 1 Ru at 2.903, 2 Al at 2.937, 1 Al at 2.968, 2 Al at 3.023", "bader_charge_e": 2.05}, "neighbours_ang": "3 Ru at 2.549, 1 Ru at 2.576, 3 Ru at 2.587, 1 Al at 2.804, 1 Ru at 2.824, 2 Al at 2.879, 1 Al at 2.976, 2 Al at 3.102", "move_off_the_site_ang": 0.12, "bader_charge_e": 0.24, "moment_muB": 2.08, "segregation_on_the_coarser_mesh_eV": -0.071}}, {"height_ang": -3.09, "segregation_energy_eV": {"r2SCAN": 0.161}, "r2SCAN": {"without_the_guest": {"neighbours_ang": "1 Ru at 2.551, 2 Ru at 2.568, 1 Ru at 2.580, 1 Ru at 2.589, 1 Ru at 2.643, 2 Ru at 2.648, 1 Al at 2.940, 1 Al at 2.945, 2 Al at 2.952, 2 Al at 3.023", "bader_charge_e": 2.1}, "neighbours_ang": "1 Ru at 2.526, 2 Ru at 2.536, 1 Ru at 2.557, 1 Ru at 2.573, 1 Ru at 2.607, 2 Ru at 2.635, 1 Al at 2.936, 3 Al at 2.973, 2 Al at 3.026", "move_off_the_site_ang": 0.01, "bader_charge_e": 0.33, "moment_muB": 2.19, "segregation_on_the_coarser_mesh_eV": 0.137}}, {"height_ang": -10.35, "segregation_energy_eV": {"r2SCAN": -0.015}, "r2SCAN": {"without_the_guest": {"neighbours_ang": "8 Ru at 2.583, 3 Al at 2.982, 3 Al at 2.985", "bader_charge_e": 2.12}, "neighbours_ang": "7 Ru at 2.554, 1 Ru at 2.558, 2 Al at 2.994, 3 Al at 2.999, 1 Al at 3.002", "move_off_the_site_ang": 0.0, "bader_charge_e": 0.33, "moment_muB": 2.14, "segregation_on_the_coarser_mesh_eV": -0.02}}, {"height_ang": -11.57, "role": "the reference", "stands_at_eV": 0.0, "r2SCAN": {"without_the_guest": {"neighbours_ang": "8 Ru at 2.583, 5 Al at 2.982, 1 Al at 2.985", "bader_charge_e": 2.12}, "neighbours_ang": "8 Ru at 2.555, 2 Al at 2.994, 4 Al at 2.999", "move_off_the_site_ang": 0.0, "bader_charge_e": 0.33, "moment_muB": 2.14}}], "relaxation_volume_at_the_reference_from_the_cell's_pressure_r2SCAN_ang3": -1.0, "clean_fault_r2SCAN": {"energy_mJ_per_m2": 942, "expansion_along_the_normal_ang": 0.1, "volume_for_each_site_ang3": 13.33}, "perfect_crystal_r2SCAN": {"space_group": "Pm-3m (221)", "unstrained_cell_to_which_the_indices_refer": {"a_ang": 2.983, "b_ang": 2.983, "c_ang": 2.983, "alpha": 90.0, "beta": 90.0, "gamma": 90.0}, "bulk_modulus_at_fixed_shape_and_sites_GPa": 220}, "structures_r2SCAN": {"about": "The atoms are those nearest the guest, in Å from it, with z along the fault's normal.", "cell_ang": [[8.438, 0.0, 0.0], [0.0, 10.334, 0.0], [0.0, -1.344, 24.459]], "at_a_height_of_-0.69_ang": ["Co 0.000 0.000 0.000", "Al 2.044 0.578 1.318", "Al -2.044 0.578 1.318", "Ru 0.000 -2.528 -0.087", "Ru 0.000 2.538 -0.017", "Ru 2.083 -0.879 -1.164", "Ru -2.083 -0.879 -1.164", "Ru 0.000 0.899 -2.399", "Al 0.000 -1.091 2.533", "Ru 0.000 1.517 2.429", "Al 2.122 1.712 -1.339", "Al -2.122 1.712 -1.339", "Al 0.000 -1.665 -2.558", "Ru 2.101 -2.002 1.216", "Ru -2.101 -2.002 1.216", "Ru 2.104 3.130 1.252", "Ru -2.104 3.130 1.252", "Al 4.219 0.045 -0.131", "Ru 2.108 -0.316 3.666", "Ru -2.108 -0.316 3.666", "Al 2.106 0.070 -3.709", "Al -2.106 0.070 -3.709", "Al 2.115 -3.460 -1.357", "Al -2.115 -3.460 -1.357", "Al 0.000 3.507 -2.533", "Ru 0.000 -3.684 2.338"], "at_the_reference": ["Co 0.000 0.000 0.000", "Ru 0.000 2.553 0.001", "Ru -2.087 0.851 1.204", "Ru 0.000 -2.555 0.003", "Ru -2.086 -0.851 -1.205", "Ru 2.087 0.851 1.204", "Ru 2.086 -0.851 -1.205", "Ru 0.000 -0.853 2.409", "Ru 0.000 0.852 -2.410", "Al 0.000 -1.730 -2.442", "Al 0.000 1.728 2.445", "Al -2.121 1.732 -1.223", "Al -2.122 -1.732 1.222", "Al 2.121 1.732 -1.223", "Al 2.122 -1.732 1.222", "Al 0.000 3.442 -2.431", "Al -2.107 3.442 1.215", "Al -2.108 0.003 3.649", "Al -2.107 -3.442 -1.217", "Al 2.107 3.442 1.215", "Al 2.108 0.003 3.649", "Al 2.107 -3.442 -1.217", "Al -2.109 0.000 -3.652", "Al 0.000 -3.444 2.434", "Al 2.109 0.000 -3.652", "Al -4.219 -0.002 0.000"]}, "notes_on_the_results": {"doubts": ["In PBEsol the largest moments at the main sites are 1.31, 0.87 and 1.28 μB, unlike r²SCAN's, so its energies are of another magnetic state.", "r²SCAN gave the host's atoms moments of up to 0.26 μB, though it isn't a magnet. It tends to overstate metals' magnetism."]}, "run_times": ["r²SCAN relaxation of the perfect crystal, in the DFT code (2 atoms): 15 s on 8 vCPUs (AMD EPYC).", "a search of a boundary's structures on the learned potential PET-MAD (40 atoms): 31 s on 16 vCPUs (Intel Xeon).", "r²SCAN relaxation of a fault, with single points of it and of the perfect crystal, in the DFT code (40 atoms): 887 s on 16 vCPUs (AMD EPYC).", "a search of a guest's sites and forms on the learned potential PET-MAD (160 atoms): 75 s on 16 vCPUs (AMD EPYC).", "r²SCAN runs of the wide cell without a guest, in the DFT code, 2 runs (160 atoms): 247 to 278 s each on 16 vCPUs (AMD EPYC, Intel Xeon).", "r²SCAN relaxation and single point of a guest at one site, in the DFT code (160 atoms): 1,330 s on 32 vCPUs (Intel Xeon).", "r²SCAN relaxation and single point of a guest at one site, in the DFT code, 9 runs (160 atoms): 64 to 105 s each on one H100.", "PBEsol search for the perfect crystal's volume, in the DFT code (2 atoms): 6 s on 8 vCPUs (AMD EPYC).", "PBEsol single points on r²SCAN's structures, in the DFT code, 3 runs (160 atoms): 32 to 41 s each on one H100.", "RPBE search for the perfect crystal's volume, in the DFT code (2 atoms): 9 s on 8 vCPUs (AMD EPYC).", "RPBE single points on r²SCAN's structures, in the DFT code, 3 runs (160 atoms): 33 to 41 s each on one H100."]}